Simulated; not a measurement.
{"solid": "RuZn3", "about": "A crystal that was tested as a rival to conductors in their atomic layer deposition. It may be unstable, or no solid at these temperatures. It was relaxed from a database's structure, with no shaking. No other forms were searched, so this needn't be the lowest or the usual one.", "method": "Plane-wave PAW DFT, with no Hubbard U or spin–orbit coupling. rev-vdW-DF2 made the structures, and the other functionals are single points on those. Each energy had a search for lower electronic states, and is extrapolated to no smearing. optB88-vdW is close kin to rev-vdW-DF2, so their agreement shows little, and RPBE has no dispersion, which leaves layered and molecular crystals strained or unbound. Every functional's thermal terms come from rev-vdW-DF2's harmonic phonons (by phonopy), at a fixed volume, with no electronic, magnetic or configurational entropy. Melting, sublimation and other changes of phase are ignored.", "lab_check": "This sort of solid hasn't been checked against measurements here.", "formation_in_eV_an_atom": {"from": "solid Ru and solid Zn", "static_energy": {"rev-vdW-DF2": -0.126, "r²SCAN+rVV10": -0.177, "optB88-vdW": -0.131, "RPBE": -0.117}, "agreement_on_that": "The methods agree on the sign, and range over 0.06 eV an atom, or 44% of their mean.", "enthalpy_at_298_K": {"rev-vdW-DF2": -0.125, "r²SCAN+rVV10": -0.176, "optB88-vdW": -0.131, "RPBE": -0.116}, "free_energy_at_200_°C": {"rev-vdW-DF2": -0.104, "r²SCAN+rVV10": -0.155, "optB88-vdW": -0.109, "RPBE": -0.095}, "free_energy_at_300_°C": {"rev-vdW-DF2": -0.099, "r²SCAN+rVV10": -0.151, "optB88-vdW": -0.105, "RPBE": -0.091}, "free_energy_at_400_°C": {"rev-vdW-DF2": -0.095, "r²SCAN+rVV10": -0.146, "optB88-vdW": -0.1, "RPBE": -0.086}}, "in_rev-vdW-DF2": {"space_group": "I4/mmm (139)", "volume_in_Å³_an_atom": 13.71, "shortest_distances_in_Å": {"Ru–Zn": 2.615, "Zn–Zn": 2.655}, "structure": {"cell": {"a_Å": 3.763, "b_Å": 3.763, "c_Å": 8.191, "alpha": 103.282, "beta": 76.718, "gamma": 90.0}, "fractional_positions": "Zn 0.6291 0.3709 0.7418; Zn 0.3709 0.6291 0.2582; Zn 0.5000 0.0000 0.0000; Zn 0.0000 0.5000 0.0000; Zn 0.7500 0.7500 0.5000; Zn 0.2500 0.2500 0.5000; Ru 0.8828 0.1172 0.2343; Ru 0.1172 0.8828 0.7657"}, "phonons": {"atoms_in_the_supercell": 40, "highest_in_cm⁻¹_with_no_LO–TO_splitting": 261, "zero_point_energy_in_eV_an_atom": 0.028, "entropy_at_298_K_in_J/K_a_mole_of_formula_units": 139.4}}, "moments_in_μB": {"r²SCAN+rVV10": {"largest_on_an_atom": 0.78, "net_a_formula_unit": 0.0}}, "doubts": ["Only collinear magnetic orders that fit this cell were searched."], "run_times": ["rev-vdW-DF2 relaxation of a crystal (8 atoms): 12 s on 16 vCPUs (AMD EPYC).", "rev-vdW-DF2 single point, with a search for lower electronic states (8 atoms): 26 s on 16 vCPUs (AMD EPYC).", "r²SCAN+rVV10 single point, with a search for lower electronic states (8 atoms): 175 s on 16 vCPUs (AMD EPYC).", "optB88-vdW single point, with a search for lower electronic states (8 atoms): 40 s on 16 vCPUs (AMD EPYC).", "RPBE single point, with a search for lower electronic states (8 atoms): 19 s on 16 vCPUs (AMD EPYC).", "rev-vdW-DF2 forces for phonopy's finite displacements, in the DFT code (40 atoms): 193 s on 16 vCPUs (AMD EPYC)."]}